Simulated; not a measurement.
{"formula": "Ba2MoO5", "space_group": "Pna2_1", "property": "infrared spectrum", "method": {"name": "r²SCAN, from the harmonic vibrations at Γ and the Born charges", "program": "dft", "known_error": "In our tests of r²SCAN on 200 measured infrared and Raman lines of 41 crystals, half of the frequencies were within 1.6% and nine in ten within 7%, soft ones worst, but no intensity was compared with a measurement."}, "notes": ["By symmetry, the optical modes are 24A2, seen in Raman spectra alone; and 23A1 + 23B1 + 23B2, seen in both Raman and infrared spectra.", "Only a few kinds of bond are examined in naming a mode's motion, so it may also stretch others.", "The lines are at their harmonic, transverse frequencies. Stability away from Γ wasn't calculated. Intensities are areas, averaged over directions and for a mole of the formula as it's written. A relative one has the largest as 100, and is null where symmetry forbids the line. Brackets give the direction of the field that is absorbed. Only the main shares of the kinetic energy are given.", "The remaining notes are on the crystal's structure and ground state.", "In a wide-gap oxide of Ti, V, Nb, Ta, Mo or W, the gap in r²SCAN is typically 0 to 15% below the measured edge of absorption, by our tests."], "values": {"infrared_active_lines": 69, "strongest_line_cm-1": 576, "its_intensity_km_per_mol": 1115, "total_intensity_km_per_mol": 7770, "highest_polar_longitudinal_frequency_cm-1": 833, "lines": [{"frequency_cm-1": 38, "symmetry": "A2", "relative_intensity": null, "raman_active": true, "kinetic_energy": "Ba 65%, O 21%"}, {"frequency_cm-1": 51, "symmetry": "B2 (∥ b)", "relative_intensity": 0, "raman_active": true, "kinetic_energy": "Ba 79%"}, {"frequency_cm-1": 56, "symmetry": "A1 (∥ c)", "relative_intensity": 0, "raman_active": true, "kinetic_energy": "Ba 86%"}, {"frequency_cm-1": 61, "symmetry": "A2", "relative_intensity": null, "raman_active": true, "kinetic_energy": "Ba 57%, O 23%, Mo 20%"}, {"frequency_cm-1": 69, "symmetry": "A1 (∥ c)", "relative_intensity": 1, "raman_active": true, "kinetic_energy": "Ba 94%"}, {"frequency_cm-1": 69, "symmetry": "B1 (∥ a)", "relative_intensity": 3, "raman_active": true, "kinetic_energy": "Ba 93%"}, {"frequency_cm-1": 72, "symmetry": "B2 (∥ b)", "relative_intensity": 0, "raman_active": true, "kinetic_energy": "Ba 78%"}, {"frequency_cm-1": 77, "symmetry": "A2", "relative_intensity": null, "raman_active": true, "kinetic_energy": "Ba 83%"}, {"frequency_cm-1": 78, "symmetry": "B1 (∥ a)", "relative_intensity": 0, "raman_active": true, "kinetic_energy": "Ba 79%"}, {"frequency_cm-1": 84, "symmetry": "B1 (∥ a)", "relative_intensity": 0, "raman_active": true, "kinetic_energy": "Ba 80%"}, {"frequency_cm-1": 88, "symmetry": "A2", "relative_intensity": null, "raman_active": true, "kinetic_energy": "Ba 85%"}, {"frequency_cm-1": 89, "symmetry": "B1 (∥ a)", "relative_intensity": 0, "raman_active": true, "kinetic_energy": "Ba 84%"}, {"frequency_cm-1": 94, "symmetry": "A1 (∥ c)", "relative_intensity": 0, "raman_active": true, "kinetic_energy": "Ba 76%"}, {"frequency_cm-1": 97, "symmetry": "B2 (∥ b)", "relative_intensity": 0, "raman_active": true, "kinetic_energy": "Ba 90%"}, {"frequency_cm-1": 100, "symmetry": "A1 (∥ c)", "relative_intensity": 2, "raman_active": true, "kinetic_energy": "Ba 81%"}, {"frequency_cm-1": 103, "symmetry": "B2 (∥ b)", "relative_intensity": 0, "raman_active": true, "kinetic_energy": "O 38%, Mo 37%, Ba 25%", "motion": "shifts MoO₅ groups"}, {"frequency_cm-1": 103, "symmetry": "B1 (∥ a)", "relative_intensity": 3, "raman_active": true, "kinetic_energy": "Ba 89%"}, {"frequency_cm-1": 109, "symmetry": "A1 (∥ c)", "relative_intensity": 6, "raman_active": true, "kinetic_energy": "O 45%, Ba 44%"}, {"frequency_cm-1": 111, "symmetry": "A2", "relative_intensity": null, "raman_active": true, "kinetic_energy": "O 59%, Ba 33%"}, {"frequency_cm-1": 113, "symmetry": "A1 (∥ c)", "relative_intensity": 1, "raman_active": true, "kinetic_energy": "Ba 59%, O 40%"}, {"frequency_cm-1": 115, "symmetry": "B2 (∥ b)", "relative_intensity": 1, "raman_active": true, "kinetic_energy": "Ba 96%"}, {"frequency_cm-1": 119, "symmetry": "A2", "relative_intensity": null, "raman_active": true, "kinetic_energy": "Ba 57%, O 30%"}, {"frequency_cm-1": 119, "symmetry": "B1 (∥ a)", "relative_intensity": 18, "raman_active": true, "kinetic_energy": "Ba 48%, O 26%, Mo 26%"}, {"frequency_cm-1": 120, "symmetry": "A2", "relative_intensity": null, "raman_active": true, "kinetic_energy": "Ba 50%, O 32%, Mo 18%"}, {"frequency_cm-1": 127, "symmetry": "B2 (∥ b)", "relative_intensity": 4, "raman_active": true, "kinetic_energy": "Ba 75%, O 17%"}, {"frequency_cm-1": 128, "symmetry": "A1 (∥ c)", "relative_intensity": 49, "raman_active": true, "kinetic_energy": "O 48%, Ba 34%, Mo 18%"}, {"frequency_cm-1": 137, "symmetry": "A2", "relative_intensity": null, "raman_active": true, "kinetic_energy": "O 39%, Ba 34%, Mo 27%"}, {"frequency_cm-1": 138, "symmetry": "A1 (∥ c)", "relative_intensity": 3, "raman_active": true, "kinetic_energy": "O 49%, Mo 30%, Ba 21%"}, {"frequency_cm-1": 141, "symmetry": "B1 (∥ a)", "relative_intensity": 0, "raman_active": true, "kinetic_energy": "O 44%, Mo 31%, Ba 25%"}, {"frequency_cm-1": 142, "symmetry": "B2 (∥ b)", "relative_intensity": 3, "raman_active": true, "kinetic_energy": "O 42%, Ba 34%, Mo 25%"}, {"frequency_cm-1": 142, "symmetry": "A2", "relative_intensity": null, "raman_active": true, "kinetic_energy": "Ba 81%"}, {"frequency_cm-1": 148, "symmetry": "A1 (∥ c)", "relative_intensity": 0, "raman_active": true, "kinetic_energy": "O 67%, Ba 22%"}, {"frequency_cm-1": 153, "symmetry": "B2 (∥ b)", "relative_intensity": 27, "raman_active": true, "kinetic_energy": "Ba 42%, O 35%, Mo 23%"}, {"frequency_cm-1": 156, "symmetry": "B1 (∥ a)", "relative_intensity": 0, "raman_active": true, "kinetic_energy": "O 55%, Mo 28%, Ba 17%"}, {"frequency_cm-1": 158, "symmetry": "A2", "relative_intensity": null, "raman_active": true, "kinetic_energy": "Ba 39%, O 36%, Mo 25%"}, {"frequency_cm-1": 165, "symmetry": "B2 (∥ b)", "relative_intensity": 0, "raman_active": true, "kinetic_energy": "O 87%", "motion": "turns MoO₅ groups"}, {"frequency_cm-1": 168, "symmetry": "A1 (∥ c)", "relative_intensity": 2, "raman_active": true, "kinetic_energy": "O 58%, Mo 26%, Ba 16%"}, {"frequency_cm-1": 170, "symmetry": "B1 (∥ a)", "relative_intensity": 0, "raman_active": true, "kinetic_energy": "O 83%", "motion": "turns MoO₅ groups"}, {"frequency_cm-1": 179, "symmetry": "A2", "relative_intensity": null, "raman_active": true, "kinetic_energy": "O 82%", "motion": "turns MoO₅ groups"}, {"frequency_cm-1": 180, "symmetry": "B1 (∥ a)", "relative_intensity": 1, "raman_active": true, "kinetic_energy": "O 68%, Mo 24%", "motion": "turns MoO₅ groups"}, {"frequency_cm-1": 185, "symmetry": "B2 (∥ b)", "relative_intensity": 0, "raman_active": true, "kinetic_energy": "O 81%"}, {"frequency_cm-1": 227, "symmetry": "B2 (∥ b)", "relative_intensity": 1, "raman_active": true, "kinetic_energy": "O 98%"}, {"frequency_cm-1": 233, "symmetry": "A1 (∥ c)", "relative_intensity": 1, "raman_active": true, "kinetic_energy": "O 98%", "motion": "bends MoO₅ groups"}, {"frequency_cm-1": 235, "symmetry": "A2", "relative_intensity": null, "raman_active": true, "kinetic_energy": "O 97%", "motion": "bends MoO₅ groups"}, {"frequency_cm-1": 236, "symmetry": "B1 (∥ a)", "relative_intensity": 1, "raman_active": true, "kinetic_energy": "O 96%", "motion": "bends MoO₅ groups"}, {"frequency_cm-1": 261, "symmetry": "B1 (∥ a)", "relative_intensity": 5, "raman_active": true, "kinetic_energy": "O 95%", "motion": "turns MoO₅ groups"}, {"frequency_cm-1": 265, "symmetry": "A2", "relative_intensity": null, "raman_active": true, "kinetic_energy": "O 79%, Mo 20%"}, {"frequency_cm-1": 265, "symmetry": "B2 (∥ b)", "relative_intensity": 2, "raman_active": true, "kinetic_energy": "O 96%"}, {"frequency_cm-1": 266, "symmetry": "A1 (∥ c)", "relative_intensity": 2, "raman_active": true, "kinetic_energy": "O 78%, Mo 21%"}, {"frequency_cm-1": 272, "symmetry": "A1 (∥ c)", "relative_intensity": 55, "raman_active": true, "kinetic_energy": "O 63%, Mo 35%", "motion": "bends MoO₅ groups"}, {"frequency_cm-1": 277, "symmetry": "A2", "relative_intensity": null, "raman_active": true, "kinetic_energy": "O 65%, Mo 34%", "motion": "bends MoO₅ groups"}, {"frequency_cm-1": 283, "symmetry": "A2", "relative_intensity": null, "raman_active": true, "kinetic_energy": "O 80%, Mo 18%", "motion": "bends MoO₅ groups"}, {"frequency_cm-1": 289, "symmetry": "A1 (∥ c)", "relative_intensity": 1, "raman_active": true, "kinetic_energy": "O 90%", "motion": "bends MoO₅ groups"}, {"frequency_cm-1": 326, "symmetry": "B2 (∥ b)", "relative_intensity": 3, "raman_active": true, "kinetic_energy": "O 80%, Mo 19%", "motion": "bends MoO₅ groups"}, {"frequency_cm-1": 327, "symmetry": "A1 (∥ c)", "relative_intensity": 0, "raman_active": true, "kinetic_energy": "O 95%", "motion": "bends MoO₅ groups"}, {"frequency_cm-1": 331, "symmetry": "B1 (∥ a)", "relative_intensity": 25, "raman_active": true, "kinetic_energy": "O 79%, Mo 20%", "motion": "bends MoO₅ groups"}, {"frequency_cm-1": 335, "symmetry": "A2", "relative_intensity": null, "raman_active": true, "kinetic_energy": "O 98%", "motion": "bends MoO₅ groups"}, {"frequency_cm-1": 343, "symmetry": "B2 (∥ b)", "relative_intensity": 1, "raman_active": true, "kinetic_energy": "O 97%", "motion": "bends MoO₅ groups"}, {"frequency_cm-1": 345, "symmetry": "B1 (∥ a)", "relative_intensity": 14, "raman_active": true, "kinetic_energy": "O 94%", "motion": "bends MoO₅ groups"}, {"frequency_cm-1": 362, "symmetry": "B1 (∥ a)", "relative_intensity": 28, "raman_active": true, "kinetic_energy": "O 68%, Mo 31%", "motion": "bends MoO₅ groups"}, {"frequency_cm-1": 366, "symmetry": "B2 (∥ b)", "relative_intensity": 16, "raman_active": true, "kinetic_energy": "O 68%, Mo 31%", "motion": "bends MoO₅ groups"}, {"frequency_cm-1": 378, "symmetry": "B2 (∥ b)", "relative_intensity": 30, "raman_active": true, "kinetic_energy": "O 74%, Mo 26%", "motion": "bends MoO₅ groups"}, {"frequency_cm-1": 382, "symmetry": "A1 (∥ c)", "relative_intensity": 2, "raman_active": true, "kinetic_energy": "O 86%", "motion": "bends MoO₅ groups"}, {"frequency_cm-1": 395, "symmetry": "A1 (∥ c)", "relative_intensity": 4, "raman_active": true, "kinetic_energy": "O 83%, Mo 16%", "motion": "bends MoO₅ groups"}, {"frequency_cm-1": 399, "symmetry": "A2", "relative_intensity": null, "raman_active": true, "kinetic_energy": "O 89%", "motion": "bends MoO₅ groups"}, {"frequency_cm-1": 399, "symmetry": "B1 (∥ a)", "relative_intensity": 0, "raman_active": true, "kinetic_energy": "O 92%", "motion": "bends MoO₅ groups"}, {"frequency_cm-1": 401, "symmetry": "A2", "relative_intensity": null, "raman_active": true, "kinetic_energy": "O 84%", "motion": "bends MoO₅ groups"}, {"frequency_cm-1": 413, "symmetry": "B1 (∥ a)", "relative_intensity": 0, "raman_active": true, "kinetic_energy": "O 98%", "motion": "bends MoO₅ groups"}, {"frequency_cm-1": 429, "symmetry": "B2 (∥ b)", "relative_intensity": 0, "raman_active": true, "kinetic_energy": "O 97%", "motion": "bends MoO₅ groups"}, {"frequency_cm-1": 451, "symmetry": "A1 (∥ c)", "relative_intensity": 0, "raman_active": true, "kinetic_energy": "O 100%", "motion": "bends MoO₅ groups"}, {"frequency_cm-1": 457, "symmetry": "A2", "relative_intensity": null, "raman_active": true, "kinetic_energy": "O 99%", "motion": "bends MoO₅ groups"}, {"frequency_cm-1": 457, "symmetry": "B1 (∥ a)", "relative_intensity": 0, "raman_active": true, "kinetic_energy": "O 98%", "motion": "bends MoO₅ groups"}, {"frequency_cm-1": 459, "symmetry": "B2 (∥ b)", "relative_intensity": 7, "raman_active": true, "kinetic_energy": "O 96%", "motion": "bends MoO₅ groups"}, {"frequency_cm-1": 522, "symmetry": "B2 (∥ b)", "relative_intensity": 21, "raman_active": true, "kinetic_energy": "O 96%", "motion": "stretches Mo–O antisymmetrically"}, {"frequency_cm-1": 528, "symmetry": "A1 (∥ c)", "relative_intensity": 9, "raman_active": true, "kinetic_energy": "O 97%", "motion": "stretches Mo–O antisymmetrically"}, {"frequency_cm-1": 532, "symmetry": "B1 (∥ a)", "relative_intensity": 33, "raman_active": true, "kinetic_energy": "O 96%", "motion": "stretches Mo–O antisymmetrically"}, {"frequency_cm-1": 533, "symmetry": "A2", "relative_intensity": null, "raman_active": true, "kinetic_energy": "O 94%", "motion": "stretches Mo–O antisymmetrically"}, {"frequency_cm-1": 558, "symmetry": "A2", "relative_intensity": null, "raman_active": true, "kinetic_energy": "O 88%", "motion": "stretches Mo–O antisymmetrically"}, {"frequency_cm-1": 564, "symmetry": "A1 (∥ c)", "relative_intensity": 44, "raman_active": true, "kinetic_energy": "O 86%", "motion": "stretches Mo–O antisymmetrically"}, {"frequency_cm-1": 576, "symmetry": "B2 (∥ b)", "relative_intensity": 100, "raman_active": true, "kinetic_energy": "O 87%", "motion": "stretches Mo–O antisymmetrically"}, {"frequency_cm-1": 620, "symmetry": "A1 (∥ c)", "relative_intensity": 25, "raman_active": true, "kinetic_energy": "O 87%", "motion": "stretches Mo–O antisymmetrically"}, {"frequency_cm-1": 625, "symmetry": "B1 (∥ a)", "relative_intensity": 36, "raman_active": true, "kinetic_energy": "O 88%", "motion": "stretches Mo–O antisymmetrically"}, {"frequency_cm-1": 640, "symmetry": "B2 (∥ b)", "relative_intensity": 10, "raman_active": true, "kinetic_energy": "O 87%", "motion": "stretches Mo–O antisymmetrically"}, {"frequency_cm-1": 646, "symmetry": "A2", "relative_intensity": null, "raman_active": true, "kinetic_energy": "O 87%", "motion": "stretches Mo–O antisymmetrically"}, {"frequency_cm-1": 684, "symmetry": "B1 (∥ a)", "relative_intensity": 12, "raman_active": true, "kinetic_energy": "O 79%, Mo 20%", "motion": "stretches Mo–O antisymmetrically"}, {"frequency_cm-1": 701, "symmetry": "A1 (∥ c)", "relative_intensity": 42, "raman_active": true, "kinetic_energy": "O 86%", "motion": "stretches Mo–O antisymmetrically"}, {"frequency_cm-1": 716, "symmetry": "B1 (∥ a)", "relative_intensity": 18, "raman_active": true, "kinetic_energy": "O 88%", "motion": "stretches Mo–O antisymmetrically"}, {"frequency_cm-1": 727, "symmetry": "B2 (∥ b)", "relative_intensity": 0, "raman_active": true, "kinetic_energy": "O 86%", "motion": "stretches Mo–O antisymmetrically"}, {"frequency_cm-1": 729, "symmetry": "A2", "relative_intensity": null, "raman_active": true, "kinetic_energy": "O 87%", "motion": "stretches Mo–O antisymmetrically"}, {"frequency_cm-1": 814, "symmetry": "A1 (∥ c)", "relative_intensity": 6, "raman_active": true, "kinetic_energy": "O 94%", "motion": "stretches Mo–O"}, {"frequency_cm-1": 817, "symmetry": "B2 (∥ b)", "relative_intensity": 5, "raman_active": true, "kinetic_energy": "O 96%", "motion": "stretches Mo–O"}, {"frequency_cm-1": 820, "symmetry": "A2", "relative_intensity": null, "raman_active": true, "kinetic_energy": "O 93%", "motion": "stretches Mo–O"}, {"frequency_cm-1": 823, "symmetry": "B1 (∥ a)", "relative_intensity": 7, "raman_active": true, "kinetic_energy": "O 95%", "motion": "stretches Mo–O"}]}, "structure": {"cell": {"a": 7.474, "b": 11.373, "c": 5.825}, "sites": [["Ba", "4a", 0.0228, 0.2123, 0.0045], ["Ba", "4a", 0.1898, 0.4158, 0.5], ["Mo", "4a", 0.1894, 0.0692, 0.5054], ["O", "4a", 0.0138, 0.0029, 0.7158], ["O", "4a", 0.0354, 0.1958, 0.4754], ["O", "4a", 0.1638, 0.6192, 0.2282], ["O", "4a", 0.182, 0.6138, 0.7467], ["O", "4a", 0.2249, 0.4101, 0.9716]], "relaxed_in": "r²SCAN", "starting_structure": "a guess, made by putting other elements into another crystal's structure, and relaxing or resizing it with learned potentials"}, "ground_state": {"method": "r²SCAN", "program": "dft", "energy_above_hull_meV_per_atom": 0, "magnetic_order": "none"}, "notes_on_the_results": {"notes": ["The Born charges, as means over directions and each element's atoms, are 2.89 for Ba, 6.04 for Mo and −2.36 for O. A line's dipole needn't follow from the mean Born charges, since their principal values run from 2.32 to 3.52 for Ba and from −4.36 to −1.22 for O."]}, "run_times": {"this_property": ["r²SCAN DFPT Γ-point phonons, permittivity and Born charges with their ground state (32 atoms, 16 k-points, further k-points of its own for the field's response): 2.2 min on 16 vCPUs (AMD EPYC)."]}}